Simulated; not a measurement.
{"formula": "Al2GeO5", "space_group": "P-1", "property": "lattice thermal conductivity", "of": {"temperature_K": 600}, "method": {"name": "the phonons' Boltzmann equation with three-phonon, four-phonon and isotope scattering, and wave-like tunnelling between branches, on forces from r²SCAN", "program": "The DFT code, phono3py 4.13 and FourPhonon 1.3, with our own scripts for the force constants", "known_error": "In our test of r²SCAN near 300 K on 44 crystals that are bonded in three dimensions, it lay typically 13% above single crystals' measured values and 50% above polycrystals', and one in ten was off by a factor of 2."}, "notes": ["The crystal is taken as perfectly ordered, and any mixing of its elements on one kind of site, as in a solid solution, would usually lower the conductivity, and greatly if their masses differ widely.", "The conductivity is a mean over directions, for the perfect lattice as it is at 0 K, whether or not that survives to this temperature.", "The force constants were fitted to the forces in 142 randomly displaced supercells, with Born charges found by perturbation theory with r²SCAN.", "The strongest bonds set the cubic forces' share, which says little of a loosely held atom.", "The carriers' medians are weighted by the heat that each mode carries, and that of the free path needn't be the product of the other two. These medians follow whichever modes still carry the heat, so more scattering can raise them.", "Branches are counted from the lowest at each wavevector.", "The phonons' mesh has 175 wavevectors, and a listed mode's share of the heat is that of all its equivalent wavevectors together. The modes nearest Γ also stand for the longer waves that the mesh misses, so their shares, and those of the lowest frequencies, depend on the mesh.", "Tunnelling between branches is in the conductivity, and is left out of the shares of the heat and of the medians.", "An element's sites are numbered in the order in which the structure lists them.", "Wavevectors q are in the reciprocal axes of the conventional cell.", "The remaining notes are on the crystal's structure and ground state.", "The gap in r²SCAN is typically 20 to 30% too narrow, by our tests."], "structure": {"cell": {"a": 5.641, "b": 7.262, "c": 8.03, "alpha": 73.91, "beta": 89.86, "gamma": 78.86}, "sites": [["Al", "2i", 0.0446, 0.3177, 0.2971], ["Al", "2i", 0.1409, 0.9025, 0.3898], ["Al", "2i", 0.3392, 0.1078, 0.0885], ["Al", "2i", 0.4484, 0.7083, 0.6974], ["Ge", "2i", 0.2059, 0.7015, 0.066], ["Ge", "2i", 0.309, 0.2944, 0.6679], ["O", "2i", 0.048, 0.2918, 0.0597], ["O", "2i", 0.0583, 0.2833, 0.5475], ["O", "2i", 0.1367, 0.8826, 0.631], ["O", "2i", 0.1639, 0.8989, 0.159], ["O", "2i", 0.2519, 0.5117, 0.7326], ["O", "2i", 0.258, 0.4882, 0.2438], ["O", "2i", 0.3215, 0.1185, 0.3183], ["O", "2i", 0.3732, 0.1029, 0.8625], ["O", "2i", 0.4425, 0.7256, 0.4607], ["O", "2i", 0.4465, 0.7171, 0.9284]], "relaxed_in": "r²SCAN", "starting_structure": "a guess, made by putting other elements into another crystal's structure, and relaxing or resizing it with learned potentials"}, "values": {"conductivity_W_per_m_K": 9.6, "conductivity_by_axis_W_per_m_K": {"a": 10, "b": 8.6, "c": 10}, "principal_conductivities_W_per_m_K": [8.4, 9.4, 11], "isotopically_pure_conductivity_W_per_m_K": 9.6, "conductivity_in_100_nm_grains_W_per_m_K": 6.4, "conductivity_by_axis_within_one_100_nm_grain_W_per_m_K": {"a": 7.1, "b": 5.6, "c": 6.8}, "frequency_below_which_heat_is_carried_in_100_nm_grains_cm-1": {"50%": 112, "90%": 291}, "percent_of_heat_by_the_lowest_three_branches_in_100_nm_grains": 71, "lattice_thermal_diffusivity_mm2_per_s": 2.5, "isochoric_heat_capacity_MJ_per_m3_K": 3.78, "heat_carriers": {"median_free_path_nm": 48, "median_speed_km_per_s": 4.9, "median_lifetime_ps": 9.1, "percent_of_heat_capacity_that_carries_half_the_heat": 0.42}, "frequency_below_which_heat_is_carried_cm-1": {"50%": 96, "90%": 202}, "percent_of_heat_by_frequency_cm-1": {"0 to 50": 7, "50 to 100": 48, "100 to 150": 27, "150 to 200": 8, "200 to 250": 2, "250 to 300": 2, "300 to 350": 1, "over 350": 5}, "percent_of_heat_by_branch": {"1": 21, "2": 36, "3": 23, "4": 3, "5": 2, "6": 2, "7 to 96": 13}, "modes_that_carry_the_most_heat": [{"branch": 2, "at": "q = (0, 0, 1/5)", "equivalent_wavevectors": 2, "frequency_cm-1": 50, "speed_km_per_s": 5.8, "lifetime_ps": 34, "percent_of_heat": 3.5}, {"branch": 2, "at": "q = (1/7, 0, 0)", "equivalent_wavevectors": 2, "frequency_cm-1": 51, "speed_km_per_s": 5.9, "lifetime_ps": 31, "percent_of_heat": 3.4}, {"branch": 3, "at": "q = (0, 1/5, 0)", "equivalent_wavevectors": 2, "frequency_cm-1": 85, "speed_km_per_s": 8.4, "lifetime_ps": 12, "percent_of_heat": 3.0}, {"branch": 2, "at": "q = (1/7, 1/5, 0)", "equivalent_wavevectors": 2, "frequency_cm-1": 66, "speed_km_per_s": 5.5, "lifetime_ps": 30, "percent_of_heat": 2.9}, {"branch": 3, "at": "q = (0, 0, 1/5)", "equivalent_wavevectors": 2, "frequency_cm-1": 74, "speed_km_per_s": 8.4, "lifetime_ps": 13, "percent_of_heat": 2.8}, {"branch": 1, "at": "q = (0, 0, 1/5)", "equivalent_wavevectors": 2, "frequency_cm-1": 43, "speed_km_per_s": 4.9, "lifetime_ps": 37, "percent_of_heat": 2.7}, {"branch": 2, "at": "q = (0, 1/5, 0)", "equivalent_wavevectors": 2, "frequency_cm-1": 48, "speed_km_per_s": 4.9, "lifetime_ps": 32, "percent_of_heat": 2.6}, {"branch": 3, "at": "q = (1/7, 0, 0)", "equivalent_wavevectors": 2, "frequency_cm-1": 75, "speed_km_per_s": 8.5, "lifetime_ps": 11, "percent_of_heat": 2.5}], "heat_capacity_weighted_anharmonic_linewidth_percent_of_frequency": 2.0, "cubic_forces_at_classical_thermal_displacements_percent_of_harmonic": 17, "four_phonon_percent_of_heat_carrying_phonons_scattering": 4, "tunnelling_percent_of_conductivity": 11}, "ground_state": {"method": "r²SCAN", "program": "dft", "energy_above_hull_meV_per_atom": 0, "magnetic_order": "none"}, "notes_on_the_results": {"notes": ["The direction of the lowest principal value lies 5° from the normal to a and c.", "The conductivity would be 4% higher without four-phonon scattering, and unchanged in the relaxation-time approximation.", "Our own correction for the longest sound waves, which phono3py's mesh samples poorly, gives 18% of the conductivity.", "The grains' walls are taken to scatter every phonon. The conductivity in grains includes 1.1 W/(m K) of tunnelling, which was calculated again with the walls' scattering added to the modes' widths. The values by axis within one grain include tunnelling.", "Tunnelling isn't calculated again for the mean values without four-phonon scattering and with one isotope of each element, but is held at 1.1 W/(m K).", "By the fitted force constants, the lowest optical mode at Γ is 137 cm⁻¹, moving the atoms mostly along a, with 50% of its kinetic energy on Ge (25% on Ge2 and 25% on Ge1), 32% on O and 18% on Al; and the lowest mode of the waves that double the cell, at q = (0, 1/2, 0), is 90 cm⁻¹, moving the atoms mostly along a, with 39% of its kinetic energy on O, 35% on Ge (18% on Ge1 and 17% on Ge2) and 26% on Al. A mode can be low because its atoms are heavy, so these shares needn't show which atom is held most loosely.", "A separate calculation of its harmonic spectrum, by frozen waves, found no imaginary mode at its own wavevectors."]}, "run_times": {"this_property": ["Drawing of randomly displaced supercells: 11 s on 4 vCPUs (AMD EPYC).", "r²SCAN single point, 146 runs: from 7 s (96 atoms, 4 k-points) to 37 s (160 atoms, 2×2×2 k-mesh) on 16 vCPUs (AMD EPYC), summing to 36 min.", "r²SCAN DFPT permittivity and Born charges with their ground state (32 atoms, 36 k-points, further k-points of its own for the field's response): 37 s on 16 vCPUs (AMD EPYC).", "phono3py and FourPhonon, phonon Boltzmann transport with three-phonon scattering and randomly sampled four-phonon processes, after a fit of force constants to given forces (32 atoms, 175 three-phonon q-points): 28 min on 32 vCPUs (AMD EPYC).", "Together these used 25 vCPU-hours."]}}